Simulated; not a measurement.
{"formula": "(HCl)(Cl2)", "space_group": "P-1", "property": "effective masses", "method": {"name": "r²SCAN+rVV10 without spin–orbit coupling or phonons, as the bare bands' conductivity masses, averaged over each edge's carriers at 300 K", "program": "The DFT code and BoltzTraP2 26.3.1"}, "notes": ["A carrier's mass is the harmonic mean over directions.", "The distance to the next band is the least at one k-point, among the states within 0.1 eV of the edge.", "Coordinates of k are in the reciprocal axes of the conventional cell.", "The remaining notes are on the crystal's structure and ground state.", "In a crystal of molecules, the gap in r²SCAN+rVV10 was typically 35 to 45% narrower than by G₀W₀ in our tests."], "caution": "Some of these results are doubtful; see the notes after them.", "structure": {"cell": {"a": 4.616, "b": 6.258, "c": 6.675, "alpha": 70.78, "beta": 103.42, "gamma": 94.48}, "sites": [["H", "2i", 0.233, 0.3839, 0.2428], ["Cl", "2i", -0.0031, 0.7505, 0.7512], ["Cl", "2i", 0.3768, 0.8769, 0.253], ["Cl", "2i", 0.377, 0.3737, 0.753]], "relaxed_in": "r²SCAN+rVV10", "starting_structure": "a guess, made by putting other elements into another crystal's structure, and relaxing or resizing it with learned potentials"}, "values": {"electron_mass_mₑ": 0.86, "electron_masses_by_direction_mₑ": {"at 2° from [1−10]": 0.3, "at 20° from [110]": 11, "at 12° from the normal to the ab plane": 36}, "electron_density_of_states_mass_mₑ": 4.1, "effective_density_of_conduction_states_at_300_K_per_cm3": 2.1e+20, "conduction_bottom_at": "zone-boundary point k = (0, 0.5, 0.5)", "distance_to_the_next_conduction_band_eV": 0.01, "hole_mass_mₑ": 3.2, "hole_masses_by_direction_mₑ": {"at 24° from the normal to the bc plane": 1.6, "at 16° from [1−1−1]": 3.5, "at 18° from the normal to the ab plane": 23}, "hole_density_of_states_mass_mₑ": 7.9, "effective_density_of_valence_states_at_300_K_per_cm3": 5.5e+20, "valence_top_at": "zone-boundary point k = (0.5, 0, 0)", "distance_to_the_next_valence_band_eV": 0.0}, "ground_state": {"method": "r²SCAN+rVV10", "program": "dft", "energy_above_hull_meV_per_atom": 7, "magnetic_order": "none"}, "notes_on_the_results": {"notes": ["The remaining notes are on the crystal's structure and ground state.", "The crystal's relaxation moved far from the starting structure."], "on_the_method": {"known_error": "We have no test on crystals of molecules or on bands as narrow as its holes', whose masses depend strongly on the functional, and whose real carriers often hop as small polarons."}}, "run_times": {"this_property": ["r²SCAN+rVV10 single point with band energies, 5 runs (8 atoms, 60 k-points): from 5 s (bands at 296 k-points) to 12 s (bands at 320 k-points) on 16 vCPUs (Intel Xeon), summing to 41 s.", "BoltzTraP2, band interpolation and Boltzmann transport (8 atoms, 6 bands, 677 irreducible k-points): 10 s on 4 vCPUs (Intel Xeon).", "Together these used 12 vCPU-minutes."]}}